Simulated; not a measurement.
{"series": "Ordered monolayers: R–NH₂ → RNH₂*; bare Ir(111); 4.49 molecules per nm²", "what_changes": "the tail", "about": "These values are gathered from the members' own records, and the series may have further members that aren't given here. A pair of members is compared in the methods that have both. The methods disagree on it if two put it in opposite orders, each by more than any stated margin, and it's otherwise too close to tell if one is within that margin. Signs are counted likewise. A percentage is null where the mean size is within the margin. Agreement between methods doesn't show that they're right.", "quantities": [{"quantity": "the energy of the equation, per molecule, in eV", "methods_and_checks": ["Plane-wave PAW DFT in VASP 6.6.1, at 0 K with no vibrations. rev-vdW-DF2 relaxed the structures, and r²SCAN+rVV10, optB88-vdW and BEEF-vdW are single points on those. These calculations missed our marks against measured monolayers, as their changes of work function are off by 69 to 87%, mostly too negative, and their energies are unchecked. A second, harder search of 55 random layers found a packing over 0.1 eV lower for 3 of them, by up to 0.3 eV (16%). It moved their changes of work function, which depend strongly on the packing, by about 0.14 eV (12%) on average, and by up to 1.6 eV."], "members": [{"member": "R = butyl", "rev-vdW-DF2": -1.36, "r²SCAN+rVV10": -1.48, "optB88-vdW": -1.44, "BEEF-vdW": -0.88}, {"member": "R = phenyl", "note": "Not every molecule has a bond to the face, going by distances. A ring has leant over, and binds the metal through its own carbons, so its values are unlike an upright layer's, which in BEEF-vdW is often the lower.", "rev-vdW-DF2": -1.33, "r²SCAN+rVV10": -1.52, "optB88-vdW": -1.26, "BEEF-vdW": -0.61}, {"member": "R = octyl", "rev-vdW-DF2": -1.63, "r²SCAN+rVV10": -1.75, "optB88-vdW": -1.85, "BEEF-vdW": -1.12}, {"member": "R = dodecyl", "rev-vdW-DF2": -2.01, "r²SCAN+rVV10": -2.14, "optB88-vdW": -2.38, "BEEF-vdW": -1.4}, {"member": "R = octadecyl", "rev-vdW-DF2": -2.54, "r²SCAN+rVV10": -2.68, "optB88-vdW": -3.12, "BEEF-vdW": -1.82}], "agreement": {"margin": 0.1, "all methods": {"on_each_member's_sign": {"agree": 5, "disagree": 0}, "on_each_pair's_order": {"agree": 9, "disagree": 0, "too_close_to_tell": 1}}, "r²SCAN+rVV10 against rev-vdW-DF2": {"on_each_member's_sign": {"agree": 5, "disagree": 0}, "on_each_pair's_order": {"agree": 9, "disagree": 0, "too_close_to_tell": 1}, "mean_difference": -0.14, "mean_absolute_difference_as_percent_of_the_mean_size": 7.9, "mean_absolute_difference_in_changes_between_members_as_percent_of_their_mean_size": 5.2}, "optB88-vdW against rev-vdW-DF2": {"on_each_member's_sign": {"agree": 5, "disagree": 0}, "on_each_pair's_order": {"agree": 9, "disagree": 0, "too_close_to_tell": 1}, "mean_difference": -0.236, "mean_absolute_difference_as_percent_of_the_mean_size": 14.9, "mean_absolute_difference_in_changes_between_members_as_percent_of_their_mean_size": 51.8}, "BEEF-vdW against rev-vdW-DF2": {"on_each_member's_sign": {"agree": 5, "disagree": 0}, "on_each_pair's_order": {"agree": 9, "disagree": 0, "too_close_to_tell": 1}, "mean_difference": 0.608, "mean_absolute_difference_as_percent_of_the_mean_size": 34.3, "mean_absolute_difference_in_changes_between_members_as_percent_of_their_mean_size": 22.5}}}, {"quantity": "the change of work function, in eV", "methods_and_checks": ["Plane-wave PAW DFT in VASP 6.6.1, at 0 K with no vibrations. rev-vdW-DF2 relaxed the structures, and r²SCAN+rVV10, optB88-vdW and BEEF-vdW are single points on those. These calculations missed our marks against measured monolayers, as their changes of work function are off by 69 to 87%, mostly too negative, and their energies are unchecked. A second, harder search of 55 random layers found a packing over 0.1 eV lower for 3 of them, by up to 0.3 eV (16%). It moved their changes of work function, which depend strongly on the packing, by about 0.14 eV (12%) on average, and by up to 1.6 eV."], "members": [{"member": "R = butyl", "rev-vdW-DF2": -3.37, "r²SCAN+rVV10": -3.41, "optB88-vdW": -3.35, "BEEF-vdW": -3.28}, {"member": "R = phenyl", "note": "Not every molecule has a bond to the face, going by distances. A ring has leant over, and binds the metal through its own carbons, so its values are unlike an upright layer's, which in BEEF-vdW is often the lower.", "rev-vdW-DF2": -2.97, "r²SCAN+rVV10": -3.0, "optB88-vdW": -2.94, "BEEF-vdW": -2.84}, {"member": "R = octyl", "rev-vdW-DF2": -3.4, "r²SCAN+rVV10": -3.44, "optB88-vdW": -3.38, "BEEF-vdW": -3.32}, {"member": "R = dodecyl", "rev-vdW-DF2": -3.44, "r²SCAN+rVV10": -3.49, "optB88-vdW": -3.43, "BEEF-vdW": -3.38}, {"member": "R = octadecyl", "rev-vdW-DF2": -3.45, "r²SCAN+rVV10": -3.49, "optB88-vdW": -3.43, "BEEF-vdW": -3.38}], "agreement": {"margin": 0.3, "all methods": {"on_each_member's_sign": {"agree": 5, "disagree": 0}, "on_each_pair's_order": {"agree": 4, "disagree": 0, "too_close_to_tell": 6}}, "r²SCAN+rVV10 against rev-vdW-DF2": {"on_each_member's_sign": {"agree": 5, "disagree": 0}, "on_each_pair's_order": {"agree": 4, "disagree": 0, "too_close_to_tell": 6}, "mean_difference": -0.04, "mean_absolute_difference_as_percent_of_the_mean_size": 1.2, "mean_absolute_difference_in_changes_between_members_as_percent_of_their_mean_size": null}, "optB88-vdW against rev-vdW-DF2": {"on_each_member's_sign": {"agree": 5, "disagree": 0}, "on_each_pair's_order": {"agree": 4, "disagree": 0, "too_close_to_tell": 6}, "mean_difference": 0.02, "mean_absolute_difference_as_percent_of_the_mean_size": 0.6, "mean_absolute_difference_in_changes_between_members_as_percent_of_their_mean_size": null}, "BEEF-vdW against rev-vdW-DF2": {"on_each_member's_sign": {"agree": 5, "disagree": 0}, "on_each_pair's_order": {"agree": 4, "disagree": 0, "too_close_to_tell": 6}, "mean_difference": 0.086, "mean_absolute_difference_as_percent_of_the_mean_size": 2.6, "mean_absolute_difference_in_changes_between_members_as_percent_of_their_mean_size": null}}}]}